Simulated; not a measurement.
{"material": "Pmn2₁ TaIrTe₄(001) on Fm-3m KF(100)", "family": "metals on semiconductors and insulators", "design": {"substrate": "KF", "film": "TaIrTe4", "fit": 1}, "method": "One abrupt interface between two stoichiometric slabs in vacuum, at 0 K, with the film strained to the substrate. Indices are on the axes of each space group's standard setting. Each crystal was relaxed beforehand in r²SCAN+rVV10 in VASP. The learned potential PET-MAD ranked its faces and endings, and with D3 chose the arrangement, and but for magnetic metals and some other magnets set the film's thinning and inner displacements and each slab's far face, which DFT holds as they are. r²SCAN+rVV10 in our DFT code (PAW, 480 eV, dipole correction) relaxed up to 6 Å on each side of the interface, and the same atoms of each slab alone, for up to three pairs of endings. The values are those of the pair with the highest work of separation less the cost of its two cuts, which is the potential's less what the bare slabs gain in DFT. Band edges are those of the unstrained bulk crystals in HSE06, plus any spin–orbit shift from r²SCAN in VASP, lined up by the atoms' potentials in each slab's middle, and followed to the interface along any field there.", "check_against_measurements": {"summary": "The barriers were compared with published measurements on 249 pairs, whatever face was measured and with a pair's two barriers related by its measured gap, and were 0.45 eV off for electrons and 0.53 for holes (root mean square), with the largest misses on wide gaps. Their differences between two substrates under one metal beat predicting none, though for electrons only narrowly without the gaps of over 5 eV, but those between two metals on one substrate didn't: they were 0.44 eV off against 0.38, though 70% of those measured at 0.2 eV or more had the right sign. The works were compared with those of 62 pairs, mostly from liquid drops on ceramics or glass and then raised by 28% (the median by which the solid metals' calculated surface energies exceed their liquids' measured surface tensions), and were 0.76 J/m² too high on average, most of all on nitrides, SiC and diamond, and their differences were worse than predicting none (1.04 against 0.54 J/m²). The dipole is unchecked. Where two metals' barriers were calculated to differ by 0.65 eV or more, the measured difference was typically a third of that, so a ranking of metals is the calculation's, and may not hold in real contacts. The 25 electron barriers that were calculated at 0.6 eV or less, with 1.5 eV or more for holes, were 0.5 eV too low on average. About a fifth of the library was added after this comparison: most of its magnets, ordered alloys and semimetals, every crystal of over 24 atoms, and those with Pr, Nd or a noble gas. Eleven electron barriers with those metals, seven of them Cr's, were then 0.77 eV off, or 0.43 without Cr on BN, which was 2.2 eV too low. Three more were stopped unfinished.", "properties": {"electron barrier": {"bar": "missed, with an error in a change of substrate of 0.63 eV, against a bar of 0.40 and 1.31 for predicting no change", "least_change_taken_as_resolved": "0.65 eV"}, "hole barrier": {"bar": "missed, with an error in a change of substrate of 0.80 eV, against a bar of 0.40 and 1.71 for predicting no change", "least_change_taken_as_resolved": "0.8 eV"}}, "failed": {"a barrier's change between two metals on one substrate": "an error of 0.44 eV, against a bar of 0.40 and 0.38 for predicting no change", "work of separation": "an error in a change of 1.04 J/m², against a bar of 0.45 and 0.54 for predicting no change"}}, "known_limit": "Against measurements of liquid metals on crystals with a gap, this method's works of separation did worse than predicting no change. They are those of ideal, clean faces, and can be many times the measured ones, above all on diamond, SiC and nitrides. Our DFT code often warns that a k-mesh, which is shifted off Γ, lacks the crystal's symmetry. For 107 bulk crystals with that warning, the HSE06 gaps were within 0.1 eV of VASP's. Its effect on the slabs is untested.", "warnings": ["Nothing tests how far the two crystals would react in time, or whether this interface could be grown. Other faces, endings or oxygen contents can give very different values."], "caution": "Some of these results are doubtful; see the notes after them.", "substrate": {"formula": "KF", "space_group": "Fm-3m", "lattice_lengths_A": [5.277, 5.277, 5.277], "face": "(100)", "cells_in_the_ending": 1, "outer_planes_before_relaxing": "KF, KF at 2.6 Å", "on_the_relaxed_bare_face": "each element's outermost atom lies at a depth of 0.0 Å for K and 0.0 Å for F", "hse06_gap_eV": 8.4, "r2scan_rvv10_gap_without_spin_orbit_coupling_eV": 6.93, "spin_orbit_coupling_included": false, "bare_ionisation_energy_eV": 7.68, "bare_electron_affinity_eV": -0.72}, "film": {"formula": "TaIrTe4", "space_group": "Pmn2_1", "lattice_lengths_A": [3.817, 12.539, 13.399], "face": "(001)", "cells_in_the_ending": 1, "outer_planes_before_relaxing": "Te₂, Te₂ at 0.6 Å, Ta₂Ir₂ at 2.0 Å", "on_the_relaxed_bare_face": "each element's outermost atom lies at a depth of 0.0 Å for Te, 1.8 Å for Ta and 1.9 Å for Ir", "note": "The lattice lengths are the unstrained crystal's, and the bare levels the strained film's.", "bare_work_function_eV": 4.61}, "fit": "3 cells of TaIrTe₄(001) on 11 of KF(100), with [100] along [01-2], in 153.1 Å² and 226 atoms; the film is strained by +4.9% and +1.7% in the plane and −2.8% along its normal", "values": {"electron_barrier_eV": 5.03, "hole_barrier_eV": 3.37, "work_of_separation_J_per_m2": 0.2, "shortest_distance_across_A": 3.21, "interface_dipole_eV": 0.3}, "standard_errors": {"electron_barrier_eV": 0.08, "hole_barrier_eV": 0.08, "interface_dipole_eV": 0.08}, "definitions": {"electron_barrier_eV": "The substrate's conduction edge less the Fermi level.", "hole_barrier_eV": "The Fermi level less the substrate's valence edge.", "work_of_separation_J_per_m2": "The energy to part the interface into two relaxed slabs, with the film still strained.", "shortest_distance_across_A": "The shortest distance between an atom of the substrate and one of the film.", "interface_dipole_eV": "How far joining raises the film's levels against the substrate's, from where a common vacuum level puts them.", "standard_errors": "Rough allowances for tied endings, a field in a slab, charge in r²SCAN's bands or a semimetal's gap on the k-mesh. They aren't statistical, and leave out the method's own error."}, "search": ["the learned potential PET-MAD, with D3's dispersion, relaxed 32 placings, and has a work of separation of 0.28 J/m² for this one", "KF ends, before relaxing and in one cell of its face, in KF, KF at 2.6 Å", "TaIrTe₄ ends, before relaxing and in one cell of its face, in Te₂, Te₂ at 0.6 Å, Ta₂Ir₂ at 2.0 Å"], "other_endings": [], "bonding": "shortest distance across 3.21 Å (Te–F, the film's atom first); contacts within 1.17 times their covalent radii and 0.7 Å of both atoms' shortest: Te–K 7.8 per nm² at 3.47–3.96 Å", "structure": {"cell_A": [[3.731, 11.193, 0.0], [-11.193, 7.462, 0.0], [0.0, 0.0, 43.2]], "symbols": "K F K F K F K F K F K F K F K F K F K F K F K F K F K F K F K F K F K F K F K F K F K F K F K F K F K F K F K F K F K F K F K F K F K F K F K F K F K F K F K F K F K F K F K F K F K F K F K F K F K F K F K F K F K F K F K F K F K F K F K F K F K F K F K F K F K F K F K F K F K F K F K F K F K F K F K F K F Te Te Te Te Ta Ir Ir Ta Te Te Te Te Te Te Te Te Ta Ir Ir Ta Te Te Te Te Te Te Te Te Ta Ir Ir Ta Te Te Te Te Te Te Te Te Ta Ir Ir Ta Te Te Te Te Te Te Te Te Ta Ir Ir Ta Te Te Te Te Te Te Te Te Ta Ir Ir Ta Te Te Te Te", "substrate_atoms": 154, "positions_from_the_learned_potential_A": [[-7.46, 7.46, 6.97], [-5.6, 9.33, 6.99], [-5.59, 9.34, 9.61], [-7.46, 7.47, 9.6], [-7.46, 7.46, 12.26], [-5.6, 9.33, 12.26], [-5.6, 9.33, 14.89], [-7.46, 7.46, 14.89], [-7.46, 7.46, 17.53], [-5.6, 9.33, 17.53], [-5.6, 9.34, 20.2], [-7.46, 7.47, 20.15], [-7.48, 7.46, 22.76], [-5.6, 9.34, 22.81], [-7.46, 11.19, 6.97], [-5.6, 13.06, 6.99], [-5.59, 13.07, 9.61], [-7.46, 11.2, 9.6], [-7.46, 11.19, 12.26], [-5.6, 13.06, 12.26], [-5.6, 13.06, 14.89], [-7.46, 11.19, 14.89], [-7.46, 11.19, 17.53], [-5.6, 13.06, 17.53], [-5.6, 13.05, 20.2], [-7.46, 11.2, 20.2], [-7.49, 11.2, 22.92], [-5.58, 13.05, 22.82], [-7.46, 14.92, 6.97], [-5.6, 16.79, 6.99], [-5.59, 16.8, 9.61], [-7.46, 14.93, 9.6], [-7.46, 14.92, 12.26], [-5.6, 16.79, 12.26], [-5.6, 16.79, 14.89], [-7.46, 14.92, 14.89], [-7.46, 14.92, 17.53], [-5.6, 16.79, 17.53], [-5.6, 16.79, 20.17], [-7.46, 14.92, 20.2], [-7.45, 14.92, 22.9], [-5.57, 16.77, 22.76], [-3.73, 3.73, 6.97], [-1.87, 5.6, 6.99], [-1.86, 5.6, 9.61], [-3.73, 3.74, 9.6], [-3.73, 3.73, 12.26], [-1.87, 5.6, 12.26], [-1.87, 5.6, 14.89], [-3.73, 3.73, 14.89], [-3.73, 3.73, 17.53], [-1.87, 5.6, 17.53], [-1.87, 5.6, 20.18], [-3.73, 3.73, 20.18], [-3.73, 3.73, 22.86], [-1.88, 5.59, 22.76], [-3.73, 7.46, 6.97], [-1.87, 9.33, 6.99], [-1.86, 9.34, 9.61], [-3.73, 7.47, 9.6], [-3.73, 7.46, 12.26], [-1.87, 9.33, 12.26], [-1.87, 9.33, 14.89], [-3.73, 7.46, 14.89], [-3.73, 7.46, 17.53], [-1.87, 9.33, 17.53], [-1.86, 9.33, 20.18], [-3.73, 7.47, 20.19], [-3.74, 7.47, 22.89], [-1.86, 9.33, 22.78], [-3.73, 11.19, 6.97], [-1.87, 13.06, 6.99], [-1.86, 13.07, 9.61], [-3.73, 11.2, 9.6], [-3.73, 11.19, 12.26], [-1.87, 13.06, 12.26], [-1.87, 13.06, 14.89], [-3.73, 11.19, 14.89], [-3.73, 11.19, 17.53], [-1.87, 13.06, 17.53], [-1.85, 13.05, 20.17], [-3.73, 11.2, 20.18], [-3.71, 11.19, 22.85], [-1.85, 13.07, 22.77], [-3.73, 14.92, 6.97], [-5.6, 5.6, 6.99], [-5.59, 5.6, 9.61], [-3.73, 14.93, 9.6], [-3.73, 14.92, 12.26], [-5.6, 5.6, 12.26], [-5.6, 5.6, 14.89], [-3.73, 14.92, 14.89], [-3.73, 14.92, 17.53], [-5.6, 5.6, 17.53], [-5.58, 5.6, 20.18], [-3.73, 14.92, 20.14], [-3.71, 14.92, 22.73], [-5.59, 5.6, 22.78], [-7.46, 18.66, 6.97], [-9.33, 9.33, 6.99], [-9.32, 9.34, 9.61], [-11.19, 7.47, 9.6], [0.0, 0.0, 12.26], [-9.33, 9.33, 12.26], [-9.33, 9.33, 14.89], [0.0, 0.0, 14.89], [0.0, 0.0, 17.53], [-9.33, 9.33, 17.53], [-9.34, 9.34, 20.18], [-7.46, 18.65, 20.19], [-11.16, 7.45, 22.89], [-9.33, 9.32, 22.76], [0.0, 3.73, 6.97], [-9.33, 13.06, 6.99], [-9.32, 13.07, 9.61], [0.0, 3.74, 9.6], [0.0, 3.73, 12.26], [1.87, 5.6, 12.26], [1.87, 5.6, 14.89], [0.0, 3.73, 14.89], [0.0, 3.73, 17.53], [1.87, 5.6, 17.53], [-9.32, 13.06, 20.2], [0.0, 3.74, 20.18], [0.02, 3.73, 22.85], [1.85, 5.61, 22.8], [0.0, 7.46, 6.97], [1.87, 9.33, 6.99], [1.87, 9.34, 9.61], [0.0, 7.47, 9.6], [0.0, 7.46, 12.26], [1.87, 9.33, 12.26], [1.87, 9.33, 14.89], [0.0, 7.46, 14.89], [0.0, 7.46, 17.53], [1.87, 9.33, 17.53], [1.87, 9.33, 20.21], [0.01, 7.47, 20.18], [-0.0, 7.47, 22.83], [1.88, 9.34, 22.83], [0.0, 11.19, 6.97], [-1.87, 1.86, 6.99], [-1.86, 1.87, 9.61], [0.0, 11.2, 9.6], [0.0, 11.19, 12.26], [-1.87, 1.87, 12.26], [-1.87, 1.87, 14.89], [0.0, 11.19, 14.89], [0.0, 11.19, 17.53], [-1.87, 1.87, 17.53], [-1.85, 1.87, 20.18], [0.01, 11.19, 20.18], [0.0, 11.21, 22.83], [-1.84, 1.85, 22.76], [-3.39, 6.56, 36.23], [-8.18, 12.09, 36.21], [-0.85, 3.73, 35.76], [-5.79, 9.31, 35.65], [-3.39, 4.49, 34.39], [-8.12, 10.02, 34.43], [-5.22, 7.06, 34.3], [1.23, 5.14, 34.31], [-6.3, 11.49, 33.13], [-1.31, 5.89, 32.96], [-5.2, 5.0, 32.52], [-9.94, 10.52, 32.48], [-7.19, 9.71, 29.84], [-2.4, 4.16, 29.75], [1.43, 5.07, 29.27], [-4.76, 6.94, 29.22], [-7.22, 11.77, 27.98], [-2.45, 6.23, 27.97], [-5.34, 9.2, 27.9], [-0.63, 3.67, 27.82], [-4.28, 4.76, 26.65], [-9.26, 10.37, 26.51], [-5.38, 11.27, 26.13], [-0.65, 5.76, 26.02], [-2.15, 10.29, 36.23], [-6.94, 15.83, 36.21], [0.4, 7.47, 35.76], [-4.55, 13.04, 35.65], [-2.14, 8.22, 34.39], [-6.88, 13.75, 34.43], [-3.98, 10.79, 34.3], [2.47, 8.87, 34.31], [-5.06, 15.23, 33.13], [-0.06, 9.62, 32.96], [-3.95, 8.73, 32.52], [-8.7, 14.25, 32.48], [-5.96, 13.43, 29.83], [-1.16, 7.89, 29.76], [2.68, 8.82, 29.28], [-3.52, 10.68, 29.22], [-5.97, 15.52, 28.0], [-1.21, 9.97, 27.99], [-4.1, 12.94, 27.9], [0.62, 7.42, 27.85], [-3.03, 8.49, 26.66], [-8.02, 14.11, 26.53], [-4.15, 15.01, 26.15], [0.56, 9.49, 26.01], [-0.91, 14.02, 36.23], [-9.43, 8.36, 36.21], [1.64, 11.2, 35.76], [-7.04, 5.58, 35.65], [-0.9, 11.95, 34.39], [-9.37, 6.29, 34.43], [-2.73, 14.52, 34.3], [-0.02, 1.41, 34.31], [-7.55, 7.76, 33.13], [-2.55, 2.15, 32.96], [-2.71, 12.46, 32.52], [-7.45, 17.98, 32.48], [-8.43, 5.99, 29.84], [0.09, 11.62, 29.75], [0.19, 1.35, 29.26], [-2.28, 14.4, 29.22], [-8.45, 8.06, 27.98], [-3.7, 2.5, 27.98], [-6.59, 5.47, 27.9], [1.85, 11.14, 27.83], [-1.8, 12.22, 26.66], [-6.78, 17.84, 26.54], [-6.61, 7.54, 26.14], [-1.94, 2.03, 25.99]], "relaxed_positions_A": [[-7.46, 7.46, 6.97], [-5.6, 9.33, 6.99], [-5.59, 9.34, 9.61], [-7.46, 7.47, 9.6], [-7.46, 7.46, 12.26], [-5.6, 9.33, 12.26], [-5.6, 9.33, 14.89], [-7.46, 7.46, 14.89], [-7.46, 7.46, 17.53], [-5.6, 9.33, 17.53], [-5.6, 9.34, 20.2], [-7.46, 7.46, 20.15], [-7.49, 7.46, 22.73], [-5.61, 9.33, 22.84], [-7.46, 11.19, 6.97], [-5.6, 13.06, 6.99], [-5.59, 13.07, 9.61], [-7.46, 11.2, 9.6], [-7.46, 11.19, 12.26], [-5.6, 13.06, 12.26], [-5.6, 13.06, 14.89], [-7.46, 11.19, 14.89], [-7.46, 11.19, 17.53], [-5.6, 13.06, 17.53], [-5.61, 13.05, 20.2], [-7.46, 11.19, 20.21], [-7.49, 11.2, 22.89], [-5.58, 13.05, 22.84], [-7.46, 14.92, 6.97], [-5.6, 16.79, 6.99], [-5.59, 16.8, 9.61], [-7.46, 14.93, 9.6], [-7.46, 14.92, 12.26], [-5.6, 16.79, 12.26], [-5.6, 16.79, 14.89], [-7.46, 14.92, 14.89], [-7.46, 14.92, 17.53], [-5.6, 16.79, 17.53], [-5.6, 16.78, 20.16], [-7.46, 14.92, 20.21], [-7.44, 14.92, 22.89], [-5.57, 16.76, 22.76], [-3.73, 3.73, 6.97], [-1.87, 5.6, 6.99], [-1.86, 5.6, 9.61], [-3.73, 3.74, 9.6], [-3.73, 3.73, 12.26], [-1.87, 5.6, 12.26], [-1.87, 5.6, 14.89], [-3.73, 3.73, 14.89], [-3.73, 3.73, 17.53], [-1.87, 5.6, 17.53], [-1.87, 5.6, 20.18], [-3.73, 3.73, 20.19], [-3.74, 3.74, 22.83], [-1.87, 5.59, 22.78], [-3.73, 7.46, 6.97], [-1.87, 9.33, 6.99], [-1.86, 9.34, 9.61], [-3.73, 7.47, 9.6], [-3.73, 7.46, 12.26], [-1.87, 9.33, 12.26], [-1.87, 9.33, 14.89], [-3.73, 7.46, 14.89], [-3.73, 7.46, 17.53], [-1.87, 9.33, 17.53], [-1.87, 9.32, 20.18], [-3.73, 7.47, 20.2], [-3.74, 7.46, 22.87], [-1.86, 9.33, 22.79], [-3.73, 11.19, 6.97], [-1.87, 13.06, 6.99], [-1.86, 13.07, 9.61], [-3.73, 11.2, 9.6], [-3.73, 11.19, 12.26], [-1.87, 13.06, 12.26], [-1.87, 13.06, 14.89], [-3.73, 11.19, 14.89], [-3.73, 11.19, 17.53], [-1.87, 13.06, 17.53], [-1.85, 13.05, 20.16], [-3.73, 11.2, 20.19], [-3.71, 11.19, 22.82], [-1.85, 13.06, 22.77], [-3.73, 14.92, 6.97], [-5.6, 5.6, 6.99], [-5.59, 5.6, 9.61], [-3.73, 14.93, 9.6], [-3.73, 14.92, 12.26], [-5.6, 5.6, 12.26], [-5.6, 5.6, 14.89], [-3.73, 14.92, 14.89], [-3.73, 14.92, 17.53], [-5.6, 5.6, 17.53], [-5.58, 5.6, 20.17], [-3.73, 14.92, 20.13], [-3.7, 14.92, 22.7], [-5.6, 5.6, 22.78], [-7.46, 18.66, 6.97], [-9.33, 9.33, 6.99], [-9.32, 9.34, 9.61], [-11.19, 7.47, 9.6], [0.0, 0.0, 12.26], [-9.33, 9.33, 12.26], [-9.33, 9.33, 14.89], [0.0, 0.0, 14.89], [0.0, 0.0, 17.53], [-9.33, 9.33, 17.53], [-9.33, 9.33, 20.17], [-7.46, 18.65, 20.19], [-11.16, 7.44, 22.85], [-9.33, 9.32, 22.76], [0.0, 3.73, 6.97], [-9.33, 13.06, 6.99], [-9.32, 13.07, 9.61], [0.0, 3.74, 9.6], [0.0, 3.73, 12.26], [1.87, 5.6, 12.26], [1.87, 5.6, 14.89], [0.0, 3.73, 14.89], [0.0, 3.73, 17.53], [1.87, 5.6, 17.53], [-9.32, 13.06, 20.19], [0.0, 3.74, 20.18], [0.02, 3.72, 22.82], [1.84, 5.61, 22.81], [0.0, 7.46, 6.97], [1.87, 9.33, 6.99], [1.87, 9.34, 9.61], [0.0, 7.47, 9.6], [0.0, 7.46, 12.26], [1.87, 9.33, 12.26], [1.87, 9.33, 14.89], [0.0, 7.46, 14.89], [0.0, 7.46, 17.53], [1.87, 9.33, 17.53], [1.88, 9.33, 20.2], [0.0, 7.47, 20.18], [-0.0, 7.47, 22.79], [1.87, 9.33, 22.84], [0.0, 11.19, 6.97], [-1.87, 1.86, 6.99], [-1.86, 1.87, 9.61], [0.0, 11.2, 9.6], [0.0, 11.19, 12.26], [-1.87, 1.87, 12.26], [-1.87, 1.87, 14.89], [0.0, 11.19, 14.89], [0.0, 11.19, 17.53], [-1.87, 1.87, 17.53], [-1.86, 1.87, 20.17], [0.01, 11.19, 20.18], [-0.01, 11.21, 22.79], [-1.84, 1.85, 22.77], [-3.38, 6.55, 36.31], [-8.17, 12.09, 36.28], [-0.83, 3.73, 35.84], [-5.77, 9.31, 35.73], [-3.37, 4.48, 34.47], [-8.1, 10.01, 34.51], [-5.2, 7.06, 34.38], [1.25, 5.13, 34.39], [-6.28, 11.49, 33.21], [-1.29, 5.88, 33.04], [-5.18, 4.99, 32.6], [-9.92, 10.51, 32.56], [-7.15, 9.7, 29.82], [-2.42, 4.16, 29.71], [1.43, 5.08, 29.25], [-4.76, 6.96, 29.21], [-7.21, 11.78, 27.97], [-2.48, 6.24, 27.93], [-5.32, 9.22, 27.89], [-0.64, 3.66, 27.81], [-4.29, 4.76, 26.61], [-9.27, 10.36, 26.5], [-5.38, 11.28, 26.12], [-0.68, 5.76, 25.99], [-2.13, 10.28, 36.31], [-6.92, 15.82, 36.28], [0.42, 7.46, 35.84], [-4.53, 13.04, 35.73], [-2.12, 8.21, 34.47], [-6.86, 13.75, 34.51], [-3.96, 10.79, 34.38], [2.49, 8.86, 34.39], [-5.04, 15.22, 33.21], [-0.05, 9.61, 33.04], [-3.93, 8.72, 32.6], [-8.68, 14.25, 32.56], [-5.92, 13.42, 29.81], [-1.18, 7.89, 29.71], [2.67, 8.82, 29.26], [-3.52, 10.69, 29.21], [-5.97, 15.53, 27.99], [-1.23, 9.97, 27.94], [-4.08, 12.95, 27.89], [0.61, 7.41, 27.82], [-3.04, 8.49, 26.61], [-8.03, 14.09, 26.52], [-4.15, 15.02, 26.14], [0.56, 9.49, 25.97], [-0.89, 14.02, 36.31], [-9.41, 8.36, 36.28], [1.66, 11.19, 35.84], [-7.02, 5.58, 35.73], [-0.88, 11.94, 34.47], [-9.35, 6.28, 34.51], [-2.71, 14.52, 34.38], [0.0, 1.4, 34.39], [-7.53, 7.76, 33.21], [-2.53, 2.15, 33.04], [-2.69, 12.45, 32.6], [-7.43, 17.98, 32.56], [-8.4, 5.97, 29.82], [0.07, 11.62, 29.71], [0.19, 1.35, 29.24], [-2.28, 14.42, 29.21], [-8.44, 8.07, 27.97], [-3.72, 2.5, 27.95], [-6.57, 5.48, 27.89], [1.85, 11.14, 27.81], [-1.8, 12.22, 26.61], [-6.78, 17.83, 26.52], [-6.61, 7.55, 26.14], [-1.96, 2.03, 25.96]], "largest_force_eV_per_A": 0.053}, "notes_on_the_results": {"warnings": ["TaIrTe₄ has few states at its Fermi level, which its faces, strain or doping can therefore move, and it's calculated without spin–orbit coupling. On this k-mesh its slab shows a gap of 0.16 eV, within which that level is unsure, and the standard errors allow half of it."]}, "run_times": ["structure search with the learned potential PET-MAD and D3 (226 atoms): 136 s on 16 vCPUs (AMD EPYC).", "r²SCAN+rVV10 potentials and edges of a bulk crystal in our DFT code (2 atoms): 5 s on 16 vCPUs (AMD EPYC).", "HSE06 band edges of a bulk crystal in our DFT code (2 atoms): 5 s on 16 vCPUs (AMD EPYC).", "r²SCAN+rVV10 relaxation of a slab in our DFT code, 3 runs (72 to 226 atoms): 137 to 1,098 s each on 16 vCPUs (Intel Xeon).", "r²SCAN+rVV10 single point of a slab in our DFT code, 2 runs (154 to 226 atoms): 260 to 659 s each on 60 vCPUs (AMD EPYC, Intel Xeon).", "r²SCAN+rVV10 single point of a slab in our DFT code (72 atoms): 135 s on 16 vCPUs (AMD EPYC)."]}